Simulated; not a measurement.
{"series": "Guests on In's site in InAl3As4 (P-43m)", "what_changes": "the guest", "about": "These values are gathered from the members' own records, and the series may have further members that aren't given here. A pair of members is compared in the methods that have both. The methods disagree on it if two put it in opposite orders, each by more than any stated margin, and it's otherwise too close to tell if one is within that margin. Signs are counted likewise. A percentage is null where the mean size is within the margin. Agreement between methods doesn't show that they're right.", "quantities": [{"quantity": "the donor level, at which it stops being positive, in eV below the conduction-band bottom", "methods_and_checks": ["Each member is one guest atom in a supercell at one k-point, corrected for the cell's size, and usually by a larger cell in r²SCAN, which in narrow gaps has four. With VASP its structures were searched for in PBEsol and relaxed in r²SCAN, with rVV10 where that is named. The hybrids HSE06 and DD-RSH-CAM, in our DFT code, start mainly from those and from each other's, and r²SCAN's levels are set against HSE06's band edges, so the three aren't independent. Spin–orbit coupling is left out. Where an element has several sites, members may be on different ones. A value that isn't settled is left out, and the members' own records have further doubts. On 104 measured levels r²SCAN was 14% of the gap off on average, which passed our mark. It missed on 3d metals on a site and in Ge. On 105 measured levels HSE06 was 13% of the gap off on average, which passed our mark. It missed on 3d metals on a site, on interstitials and in Ge. On 98 measured levels DD-RSH-CAM was 16% of the gap off on average, which passed our mark. It missed on 3d metals on a site, on interstitials, in Ge, on single acceptors, on interstitial hydrogen and on 3d metals. The tests of the method as it's run here weren't blind: the calculation, and our rules for which values count, were refined after results on those cases had been seen, though nothing was fitted to them. In earlier blind tests against measurement, all three passed our mark on hydrogen and missed it on single donors, and r²SCAN passed it on 3d metals and missed it on single acceptors. A level in the gap is never negative, so the tally of signs says nothing here."], "members": [{"member": "Li", "note": "None was found in HSE06 and DD-RSH-CAM. None is counted, though there may be one, in r²SCAN. It has no larger supercell."}, {"member": "Be", "note": "None was found in each method."}, {"member": "B", "note": "None was found in each method."}, {"member": "C", "r²SCAN": 0.85, "HSE06": 0.73, "DD-RSH-CAM": 0.84}, {"member": "Na", "note": "None was found in r²SCAN. None is counted, though there may be one, in HSE06 and DD-RSH-CAM."}, {"member": "Mg", "note": "None was found in each method."}, {"member": "Si", "note": "It is (+1/−1) in each method.", "r²SCAN": 0.1, "HSE06": 0.11, "DD-RSH-CAM": 0.15}, {"member": "P", "r²SCAN": 0.95, "HSE06": 0.91, "DD-RSH-CAM": 0.96}, {"member": "K", "r²SCAN": 1.7, "HSE06": 1.71, "DD-RSH-CAM": 1.74}, {"member": "Ca", "note": "None is counted, though there may be one, in r²SCAN and HSE06. It isn't settled in DD-RSH-CAM."}, {"member": "Sc", "note": "None was found in each method."}, {"member": "Ti", "r²SCAN": 1.23, "HSE06": 1.59, "DD-RSH-CAM": 1.87}, {"member": "V", "note": "None was found in HSE06 and DD-RSH-CAM. It has no larger supercell.", "r²SCAN": 2.13}, {"member": "Cr", "r²SCAN": 1.68, "HSE06": 1.94, "DD-RSH-CAM": 2.2}, {"member": "Fe", "note": "None was found in each method."}, {"member": "Ni", "note": "None was found in each method."}, {"member": "Cu", "note": "None was found in HSE06 and DD-RSH-CAM.", "r²SCAN": 2.08}, {"member": "Zn", "note": "None was found in each method."}, {"member": "Ga", "note": "None was found in each method."}, {"member": "Ge", "note": "It isn't settled in r²SCAN. It has no larger supercell.", "HSE06": 0.32, "DD-RSH-CAM": 0.34}, {"member": "Sr", "note": "None is counted, though there may be one, in r²SCAN.", "HSE06": 2.03, "DD-RSH-CAM": 2.08}, {"member": "Y", "note": "None was found in each method."}, {"member": "Zr", "note": "It rests on a trapped carrier's orbital in r²SCAN.", "r²SCAN": 0.74, "HSE06": 0.76, "DD-RSH-CAM": 0.8}, {"member": "Nb", "r²SCAN": 1.45, "HSE06": 1.54, "DD-RSH-CAM": 1.65}, {"member": "Mo", "r²SCAN": 0.95, "HSE06": 1.12, "DD-RSH-CAM": 1.22}, {"member": "Ru", "r²SCAN": 1.21, "HSE06": 1.35, "DD-RSH-CAM": 1.47}, {"member": "Rh", "r²SCAN": 1.42, "HSE06": 1.55, "DD-RSH-CAM": 1.68}, {"member": "Pd", "r²SCAN": 1.74, "HSE06": 1.83, "DD-RSH-CAM": 1.91}, {"member": "Cd", "note": "None was found in each method."}, {"member": "Sn", "note": "A spread carrier makes it less sure in DD-RSH-CAM.", "r²SCAN": 0.18, "HSE06": 0.13, "DD-RSH-CAM": 0.18}, {"member": "Ba", "note": "It isn't settled in r²SCAN.", "HSE06": 1.74, "DD-RSH-CAM": 1.76}, {"member": "La", "note": "It rests on a trapped carrier's orbital in r²SCAN. None was found in HSE06.", "r²SCAN": 2.05, "DD-RSH-CAM": 2.17}, {"member": "Ce", "note": "None was found in HSE06.", "r²SCAN": 1.9, "DD-RSH-CAM": 2.2}, {"member": "Gd", "note": "None was found in each method. Its 4f electrons are held in the core."}, {"member": "Er", "note": "None was found in each method. Its 4f electrons are held in the core."}, {"member": "Hf", "note": "It rests on a trapped carrier's orbital in r²SCAN.", "r²SCAN": 0.51, "HSE06": 0.47, "DD-RSH-CAM": 0.53}, {"member": "Ta", "r²SCAN": 1.16, "HSE06": 1.2, "DD-RSH-CAM": 1.31}, {"member": "W", "r²SCAN": 0.77, "HSE06": 0.91, "DD-RSH-CAM": 0.98}, {"member": "Re", "r²SCAN": 1.38, "HSE06": 1.46, "DD-RSH-CAM": 1.54}, {"member": "Ir", "r²SCAN": 1.28, "HSE06": 1.38, "DD-RSH-CAM": 1.46}, {"member": "Pt", "r²SCAN": 1.61, "HSE06": 1.66, "DD-RSH-CAM": 1.72}, {"member": "Au", "r²SCAN": 1.78, "HSE06": 1.89, "DD-RSH-CAM": 1.9}, {"member": "Pb", "r²SCAN": 0.7, "HSE06": 0.63, "DD-RSH-CAM": 0.62}, {"member": "Bi", "r²SCAN": 1.14, "HSE06": 1.12, "DD-RSH-CAM": 1.13}], "agreement": {"margin": 0.05, "all methods": {"on_each_member's_sign": {"agree": 27, "disagree": 0}, "on_each_pair's_order": {"agree": 309, "disagree": 11, "too_close_to_tell": 25}}, "r²SCAN against DD-RSH-CAM": {"on_each_member's_sign": {"agree": 24, "disagree": 0}, "on_each_pair's_order": {"agree": 244, "disagree": 9, "too_close_to_tell": 23}, "mean_difference": -0.156, "mean_absolute_difference_as_percent_of_the_mean_size": 12.3, "mean_absolute_difference_in_changes_between_members_as_percent_of_their_mean_size": 25.5}, "HSE06 against DD-RSH-CAM": {"on_each_member's_sign": {"agree": 25, "disagree": 0}, "on_each_pair's_order": {"agree": 280, "disagree": 4, "too_close_to_tell": 16}, "mean_difference": -0.0784, "mean_absolute_difference_as_percent_of_the_mean_size": 6.2, "mean_absolute_difference_in_changes_between_members_as_percent_of_their_mean_size": 10.1}}}, {"quantity": "the acceptor level, at which it turns negative, in eV above the valence-band top", "methods_and_checks": ["Each member is one guest atom in a supercell at one k-point, corrected for the cell's size, and usually by a larger cell in r²SCAN, which in narrow gaps has four. With VASP its structures were searched for in PBEsol and relaxed in r²SCAN, with rVV10 where that is named. The hybrids HSE06 and DD-RSH-CAM, in our DFT code, start mainly from those and from each other's, and r²SCAN's levels are set against HSE06's band edges, so the three aren't independent. Spin–orbit coupling is left out. Where an element has several sites, members may be on different ones. A value that isn't settled is left out, and the members' own records have further doubts. On 104 measured levels r²SCAN was 14% of the gap off on average, which passed our mark. It missed on 3d metals on a site and in Ge. On 105 measured levels HSE06 was 13% of the gap off on average, which passed our mark. It missed on 3d metals on a site, on interstitials and in Ge. On 98 measured levels DD-RSH-CAM was 16% of the gap off on average, which passed our mark. It missed on 3d metals on a site, on interstitials, in Ge, on single acceptors, on interstitial hydrogen and on 3d metals. The tests of the method as it's run here weren't blind: the calculation, and our rules for which values count, were refined after results on those cases had been seen, though nothing was fitted to them. In earlier blind tests against measurement, all three passed our mark on hydrogen and missed it on single donors, and r²SCAN passed it on 3d metals and missed it on single acceptors. A level in the gap is never negative, so the tally of signs says nothing here."], "members": [{"member": "Li", "note": "A spread carrier makes it less sure in HSE06 and DD-RSH-CAM. It isn't settled in r²SCAN. It has no larger supercell.", "HSE06": 0.25, "DD-RSH-CAM": 0.33}, {"member": "Be", "note": "A hydrogen-like model gives it in each method.", "r²SCAN": 0.09, "HSE06": 0.09, "DD-RSH-CAM": 0.09}, {"member": "B", "note": "None was found in each method."}, {"member": "C", "r²SCAN": 1.67, "HSE06": 1.76, "DD-RSH-CAM": 1.77}, {"member": "Na", "note": "It isn't settled in r²SCAN.", "HSE06": 0.58, "DD-RSH-CAM": 0.66}, {"member": "Mg", "note": "A hydrogen-like model gives it in each method.", "r²SCAN": 0.09, "HSE06": 0.09, "DD-RSH-CAM": 0.09}, {"member": "Si", "note": "It is (+1/−1) in each method.", "r²SCAN": 2.05, "HSE06": 2.04, "DD-RSH-CAM": 2.11}, {"member": "P", "r²SCAN": 1.85, "HSE06": 1.81, "DD-RSH-CAM": 1.91}, {"member": "K", "note": "It isn't settled in r²SCAN.", "HSE06": 0.81, "DD-RSH-CAM": 0.9}, {"member": "Ca", "note": "It rests on a trapped carrier's orbital in r²SCAN.", "r²SCAN": 0.43, "HSE06": 0.26, "DD-RSH-CAM": 0.36}, {"member": "Sc", "note": "None was found in each method."}, {"member": "Ti", "r²SCAN": 1.66, "HSE06": 1.57, "DD-RSH-CAM": 1.52}, {"member": "V", "note": "It has no larger supercell.", "r²SCAN": 1.7, "HSE06": 1.51, "DD-RSH-CAM": 1.37}, {"member": "Cr", "r²SCAN": 1.21, "HSE06": 0.94, "DD-RSH-CAM": 0.7}, {"member": "Fe", "r²SCAN": 1.11, "HSE06": 0.69, "DD-RSH-CAM": 0.71}, {"member": "Ni", "note": "A spread carrier makes it less sure in DD-RSH-CAM.", "r²SCAN": 0.83, "HSE06": 0.41, "DD-RSH-CAM": 0.22}, {"member": "Cu", "note": "A spread carrier makes it less sure in DD-RSH-CAM. It isn't settled in r²SCAN.", "HSE06": 0.46, "DD-RSH-CAM": 0.25}, {"member": "Zn", "note": "A hydrogen-like model gives it in each method.", "r²SCAN": 0.09, "HSE06": 0.09, "DD-RSH-CAM": 0.09}, {"member": "Ga", "note": "None was found in each method."}, {"member": "Ge", "note": "None is counted, though there may be one, in r²SCAN. It has no larger supercell.", "HSE06": 2.06, "DD-RSH-CAM": 2.15}, {"member": "Sr", "note": "It rests on a trapped carrier's orbital in r²SCAN.", "r²SCAN": 0.63, "HSE06": 0.49, "DD-RSH-CAM": 0.59}, {"member": "Y", "note": "None was found in each method."}, {"member": "Zr", "note": "None is counted, though there may be one, in r²SCAN and HSE06.", "DD-RSH-CAM": 2.2}, {"member": "Nb", "note": "None was found in r²SCAN.", "HSE06": 2.09, "DD-RSH-CAM": 2.15}, {"member": "Mo", "r²SCAN": 1.8, "HSE06": 1.67, "DD-RSH-CAM": 1.71}, {"member": "Ru", "r²SCAN": 1.55, "HSE06": 1.42, "DD-RSH-CAM": 1.38}, {"member": "Rh", "r²SCAN": 1.04, "HSE06": 0.9, "DD-RSH-CAM": 0.81}, {"member": "Pd", "r²SCAN": 0.95, "HSE06": 0.84, "DD-RSH-CAM": 0.87}, {"member": "Cd", "note": "It is probably shallower than is given in r²SCAN. A spread carrier makes it less sure in HSE06 and DD-RSH-CAM.", "r²SCAN": 0.18, "HSE06": 0.28, "DD-RSH-CAM": 0.37}, {"member": "Sn", "note": "A spread carrier makes it less sure in DD-RSH-CAM. None was found in r²SCAN.", "HSE06": 2.08, "DD-RSH-CAM": 2.17}, {"member": "Ba", "note": "It rests on a trapped carrier's orbital in r²SCAN.", "r²SCAN": 0.99, "HSE06": 0.86, "DD-RSH-CAM": 0.97}, {"member": "La", "note": "None was found in each method."}, {"member": "Ce", "note": "None was found in each method."}, {"member": "Gd", "note": "None was found in each method. Its 4f electrons are held in the core."}, {"member": "Er", "note": "None was found in each method. Its 4f electrons are held in the core."}, {"member": "Hf", "note": "None is counted, though there may be one, in each method."}, {"member": "Ta", "note": "None was found in r²SCAN and HSE06.", "DD-RSH-CAM": 2.23}, {"member": "W", "r²SCAN": 1.91, "HSE06": 1.8, "DD-RSH-CAM": 1.85}, {"member": "Re", "r²SCAN": 1.9, "HSE06": 1.84, "DD-RSH-CAM": 1.71}, {"member": "Ir", "r²SCAN": 1.21, "HSE06": 1.13, "DD-RSH-CAM": 1.13}, {"member": "Pt", "r²SCAN": 1.19, "HSE06": 1.1, "DD-RSH-CAM": 1.15}, {"member": "Au", "r²SCAN": 0.71, "HSE06": 0.63, "DD-RSH-CAM": 0.69}, {"member": "Pb", "r²SCAN": 1.87, "HSE06": 1.88, "DD-RSH-CAM": 1.98}, {"member": "Bi", "note": "None was found in each method."}], "agreement": {"margin": 0.05, "all methods": {"on_each_member's_sign": {"agree": 32, "disagree": 0}, "on_each_pair's_order": {"agree": 436, "disagree": 20, "too_close_to_tell": 40}}, "HSE06 against DD-RSH-CAM": {"on_each_member's_sign": {"agree": 32, "disagree": 0}, "on_each_pair's_order": {"agree": 450, "disagree": 12, "too_close_to_tell": 34}, "mean_difference": -0.0103, "mean_absolute_difference_as_percent_of_the_mean_size": 7.2, "mean_absolute_difference_in_changes_between_members_as_percent_of_their_mean_size": 12.9}, "r²SCAN against DD-RSH-CAM": {"on_each_member's_sign": {"agree": 25, "disagree": 0}, "on_each_pair's_order": {"agree": 263, "disagree": 14, "too_close_to_tell": 23}, "mean_difference": 0.102, "mean_absolute_difference_as_percent_of_the_mean_size": 13.8, "mean_absolute_difference_in_changes_between_members_as_percent_of_their_mean_size": 26.8}}}, {"quantity": "formation energy from the elements at 0 K, with the Fermi level in mid-gap, in eV", "methods_and_checks": ["The guest comes from its element at 0 K, and any atom that it replaces returns to its own, so no compound limits their chemical potentials. The Fermi level is in the middle of HSE06's gap, and each method has its own lowest charge there. The elements have r²SCAN's structures and magnetic orders in each method, but for weak moments and moves worth under 0.05 eV, and any change that r²SCAN found in a larger supercell is added in each. Unless it's noted otherwise, the r²SCAN and rev-vdW-DF2 values are VASP's, shifted by our DFT code's difference from it on single points in r²SCAN. The HSE06 value comes from the same code and supercells as its levels, with no dispersion forces. The rev-vdW-DF2 value comes from single points in VASP on r²SCAN's structures and spins, at each charge within 0.5 eV of the lowest in r²SCAN. HSE06's and rev-vdW-DF2's formation energies haven't been checked against measurements."], "members": [{"member": "Li", "note": "It has no larger supercell.", "r²SCAN": 0.69, "HSE06": 0.71, "rev-vdW-DF2": 0.29}, {"member": "Be", "r²SCAN": 0.32, "HSE06": 0.23, "rev-vdW-DF2": -0.16}, {"member": "B", "r²SCAN": 1.77, "HSE06": 1.68, "rev-vdW-DF2": 1.15}, {"member": "C", "r²SCAN": 5.0, "HSE06": 4.94, "rev-vdW-DF2": 4.1}, {"member": "Na", "r²SCAN": 1.71, "HSE06": 1.85, "rev-vdW-DF2": 1.53}, {"member": "Mg", "r²SCAN": -0.33, "HSE06": -0.29, "rev-vdW-DF2": -0.51}, {"member": "Si", "r²SCAN": 0.87, "HSE06": 0.78, "rev-vdW-DF2": 0.51}, {"member": "P", "r²SCAN": 2.54, "HSE06": 2.51, "rev-vdW-DF2": 1.97}, {"member": "K", "r²SCAN": 2.91, "HSE06": 3.19}, {"member": "Ca", "r²SCAN": -0.19, "HSE06": -0.08, "rev-vdW-DF2": -0.26}, {"member": "Sc", "note": "HSE06's value rests on elemental Sc, and a hybrid is poorly suited to a metal with partly filled d bands.", "r²SCAN": -0.99, "HSE06": -1.04, "rev-vdW-DF2": -0.93}, {"member": "Ti", "note": "The charge in mid-gap is 0 in r²SCAN, 0 in HSE06, +1 in rev-vdW-DF2. HSE06's value rests on elemental Ti, and a hybrid is poorly suited to a metal with partly filled d bands.", "r²SCAN": 0.3, "HSE06": 0.03, "rev-vdW-DF2": 0.4}, {"member": "V", "note": "HSE06's value rests on elemental V, and a hybrid is poorly suited to a metal with partly filled d bands. It has no larger supercell.", "r²SCAN": 0.7, "HSE06": 0.09, "rev-vdW-DF2": 1.07}, {"member": "Cr", "note": "The charge in mid-gap is 0 in r²SCAN, −1 in HSE06, 0 in rev-vdW-DF2. HSE06's value rests on elemental Cr, and a hybrid is poorly suited to a magnetic metal.", "r²SCAN": 1.38, "HSE06": 1.1, "rev-vdW-DF2": 1.49}, {"member": "Fe", "note": "The charge in mid-gap is 0 in r²SCAN, −1 in HSE06, 0 in rev-vdW-DF2. HSE06's value rests on elemental Fe, and a hybrid is poorly suited to a magnetic metal.", "r²SCAN": 1.5, "HSE06": 0.7, "rev-vdW-DF2": 1.56}, {"member": "Ni", "note": "HSE06's value rests on elemental Ni, and a hybrid is poorly suited to a magnetic metal.", "r²SCAN": 1.58, "HSE06": 0.93, "rev-vdW-DF2": 1.45}, {"member": "Cu", "note": "The charge in mid-gap is −1 in r²SCAN, −2 in HSE06.", "r²SCAN": 1.66, "HSE06": 1.58}, {"member": "Zn", "r²SCAN": 0.19, "HSE06": 0.1, "rev-vdW-DF2": -0.08}, {"member": "Ga", "r²SCAN": -0.18, "HSE06": -0.28, "rev-vdW-DF2": -0.4}, {"member": "Ge", "note": "It has no larger supercell.", "r²SCAN": 0.95, "HSE06": 0.84, "rev-vdW-DF2": 0.56}, {"member": "Sr", "r²SCAN": 0.51, "HSE06": 0.58, "rev-vdW-DF2": 0.47}, {"member": "Y", "note": "HSE06's value rests on elemental Y, and a hybrid is poorly suited to a metal with partly filled d bands.", "r²SCAN": -0.83, "HSE06": -0.85, "rev-vdW-DF2": -0.69}, {"member": "Zr", "note": "HSE06's value rests on elemental Zr, and a hybrid is poorly suited to a metal with partly filled d bands.", "r²SCAN": 0.24, "HSE06": 0.3, "rev-vdW-DF2": 0.34}, {"member": "Nb", "note": "HSE06's value rests on elemental Nb, and a hybrid is poorly suited to a metal with partly filled d bands.", "r²SCAN": 1.62, "HSE06": 1.52, "rev-vdW-DF2": 1.92}, {"member": "Mo", "note": "The charge in mid-gap is +1 in r²SCAN, 0 in HSE06, +1 in rev-vdW-DF2. HSE06's value rests on elemental Mo, and a hybrid is poorly suited to a metal with partly filled d bands.", "r²SCAN": 2.63, "HSE06": 2.63, "rev-vdW-DF2": 2.8}, {"member": "Ru", "note": "HSE06's value rests on elemental Ru, and a hybrid is poorly suited to a metal with partly filled d bands.", "r²SCAN": 2.46, "HSE06": 2.1, "rev-vdW-DF2": 2.32}, {"member": "Rh", "note": "The charge in mid-gap is −1 in r²SCAN, −1 in HSE06, 0 in rev-vdW-DF2. HSE06's value rests on elemental Rh, and a hybrid is poorly suited to a metal with partly filled d bands.", "r²SCAN": 2.04, "HSE06": 1.54, "rev-vdW-DF2": 1.86}, {"member": "Pd", "note": "HSE06's value rests on elemental Pd, and a hybrid is poorly suited to a metal with partly filled d bands.", "r²SCAN": 2.01, "HSE06": 1.68, "rev-vdW-DF2": 1.66}, {"member": "Cd", "r²SCAN": 0.59, "HSE06": 0.55, "rev-vdW-DF2": 0.43}, {"member": "Sn", "r²SCAN": 0.77, "HSE06": 0.69, "rev-vdW-DF2": 0.53}, {"member": "Ba", "r²SCAN": 1.28, "HSE06": 1.31, "rev-vdW-DF2": 1.12}, {"member": "La", "note": "HSE06's value rests on elemental La, and a hybrid is poorly suited to a metal with partly filled d bands.", "r²SCAN": -0.28, "HSE06": -0.32, "rev-vdW-DF2": -0.06}, {"member": "Ce", "note": "HSE06's value rests on elemental Ce, and a hybrid is poorly suited to a metal with partly filled d bands.", "r²SCAN": -0.18, "HSE06": -1.04, "rev-vdW-DF2": 0.4}, {"member": "Gd", "note": "The 4f electrons of Gd are held in the core, in the metal too, which may move all these values alike by some tenths of an eV. Its 4f electrons are held in the core.", "r²SCAN": -0.71, "HSE06": -0.72, "rev-vdW-DF2": -0.5}, {"member": "Er", "note": "The 4f electrons of Er are held in the core, in the metal too, which may move all these values alike by some tenths of an eV. Its 4f electrons are held in the core.", "r²SCAN": -0.84, "HSE06": -0.83, "rev-vdW-DF2": -0.65}, {"member": "Hf", "note": "HSE06's value rests on elemental Hf, and a hybrid is poorly suited to a metal with partly filled d bands.", "r²SCAN": 0.34, "HSE06": 0.38, "rev-vdW-DF2": 0.42}, {"member": "Ta", "note": "The charge in mid-gap is 0 in r²SCAN, 0 in HSE06, +1 in rev-vdW-DF2. HSE06's value rests on elemental Ta, and a hybrid is poorly suited to a metal with partly filled d bands.", "r²SCAN": 2.26, "HSE06": 2.21, "rev-vdW-DF2": 2.41}, {"member": "W", "note": "HSE06's value rests on elemental W, and a hybrid is poorly suited to a metal with partly filled d bands.", "r²SCAN": 3.44, "HSE06": 3.53, "rev-vdW-DF2": 3.47}, {"member": "Re", "note": "HSE06's value rests on elemental Re, and a hybrid is poorly suited to a metal with partly filled d bands.", "r²SCAN": 3.49, "HSE06": 3.36, "rev-vdW-DF2": 3.37}, {"member": "Ir", "note": "HSE06's value rests on elemental Ir, and a hybrid is poorly suited to a metal with partly filled d bands.", "r²SCAN": 2.6, "HSE06": 2.37, "rev-vdW-DF2": 2.4}, {"member": "Pt", "note": "HSE06's value rests on elemental Pt, and a hybrid is poorly suited to a metal with partly filled d bands.", "r²SCAN": 2.06, "HSE06": 1.86, "rev-vdW-DF2": 1.84}, {"member": "Au", "r²SCAN": 2.13, "HSE06": 2.06, "rev-vdW-DF2": 1.74}, {"member": "Pb", "r²SCAN": 1.39, "HSE06": 1.38, "rev-vdW-DF2": 1.29}, {"member": "Bi", "r²SCAN": 2.16, "HSE06": 2.16, "rev-vdW-DF2": 1.82}], "agreement": {"margin": 0.1, "all methods": {"on_each_member's_sign": {"agree": 37, "disagree": 2, "too_close_to_tell": 5}, "on_each_pair's_order": {"agree": 809, "disagree": 52, "too_close_to_tell": 85}}, "HSE06 against r²SCAN": {"on_each_member's_sign": {"agree": 40, "disagree": 0, "too_close_to_tell": 4}, "on_each_pair's_order": {"agree": 863, "disagree": 20, "too_close_to_tell": 63}, "mean_difference": -0.126, "mean_absolute_difference_as_percent_of_the_mean_size": 11.7, "mean_absolute_difference_in_changes_between_members_as_percent_of_their_mean_size": 16.1}, "rev-vdW-DF2 against r²SCAN": {"on_each_member's_sign": {"agree": 38, "disagree": 2, "too_close_to_tell": 2}, "on_each_pair's_order": {"agree": 762, "disagree": 16, "too_close_to_tell": 83}, "mean_difference": -0.108, "mean_absolute_difference_as_percent_of_the_mean_size": 17.7, "mean_absolute_difference_in_changes_between_members_as_percent_of_their_mean_size": 21.6}}}, {"quantity": "its charge with the Fermi level in mid-gap", "methods_and_checks": ["Each member is one guest atom in a supercell at one k-point, corrected for the cell's size, and usually by a larger cell in r²SCAN, which in narrow gaps has four. With VASP its structures were searched for in PBEsol and relaxed in r²SCAN, with rVV10 where that is named. The hybrids HSE06 and DD-RSH-CAM, in our DFT code, start mainly from those and from each other's, and r²SCAN's levels are set against HSE06's band edges, so the three aren't independent. Spin–orbit coupling is left out. Where an element has several sites, members may be on different ones. A value that isn't settled is left out, and the members' own records have further doubts. On 104 measured levels r²SCAN was 14% of the gap off on average, which passed our mark. It missed on 3d metals on a site and in Ge. On 105 measured levels HSE06 was 13% of the gap off on average, which passed our mark. It missed on 3d metals on a site, on interstitials and in Ge. On 98 measured levels DD-RSH-CAM was 16% of the gap off on average, which passed our mark. It missed on 3d metals on a site, on interstitials, in Ge, on single acceptors, on interstitial hydrogen and on 3d metals. The tests of the method as it's run here weren't blind: the calculation, and our rules for which values count, were refined after results on those cases had been seen, though nothing was fitted to them. In earlier blind tests against measurement, all three passed our mark on hydrogen and missed it on single donors, and r²SCAN passed it on 3d metals and missed it on single acceptors. In the tallies, a charge of 0 or two equal charges count as too close to tell."], "members": [{"member": "Li", "note": "It has no larger supercell.", "r²SCAN": -2.0, "HSE06": -2.0, "DD-RSH-CAM": -2.0}, {"member": "Be", "r²SCAN": -1.0, "HSE06": -1.0, "DD-RSH-CAM": -1.0}, {"member": "B", "r²SCAN": 0.0, "HSE06": 0.0, "DD-RSH-CAM": 0.0}, {"member": "C", "r²SCAN": 1.0, "HSE06": 1.0, "DD-RSH-CAM": 1.0}, {"member": "Na", "r²SCAN": -2.0, "HSE06": -2.0, "DD-RSH-CAM": -2.0}, {"member": "Mg", "r²SCAN": -1.0, "HSE06": -1.0, "DD-RSH-CAM": -1.0}, {"member": "Si", "r²SCAN": 1.0, "HSE06": 1.0, "DD-RSH-CAM": 1.0}, {"member": "P", "r²SCAN": 1.0, "HSE06": 1.0, "DD-RSH-CAM": 1.0}, {"member": "K", "r²SCAN": -1.0, "HSE06": -1.0, "DD-RSH-CAM": -1.0}, {"member": "Ca", "r²SCAN": -1.0, "HSE06": -1.0}, {"member": "Sc", "r²SCAN": 0.0, "HSE06": 0.0, "DD-RSH-CAM": 0.0}, {"member": "Ti", "r²SCAN": 0.0, "HSE06": 0.0, "DD-RSH-CAM": 0.0}, {"member": "V", "note": "It has no larger supercell.", "r²SCAN": 0.0, "HSE06": 0.0, "DD-RSH-CAM": 0.0}, {"member": "Cr", "r²SCAN": 0.0, "HSE06": -1.0, "DD-RSH-CAM": -1.0}, {"member": "Fe", "r²SCAN": 0.0, "HSE06": -1.0, "DD-RSH-CAM": -1.0}, {"member": "Ni", "r²SCAN": -1.0, "HSE06": -1.0, "DD-RSH-CAM": -1.0}, {"member": "Cu", "r²SCAN": -1.0, "HSE06": -2.0, "DD-RSH-CAM": -1.0}, {"member": "Zn", "r²SCAN": -1.0, "HSE06": -1.0, "DD-RSH-CAM": -1.0}, {"member": "Ga", "r²SCAN": 0.0, "HSE06": 0.0, "DD-RSH-CAM": 0.0}, {"member": "Ge", "note": "It has no larger supercell.", "r²SCAN": 1.0, "HSE06": 1.0, "DD-RSH-CAM": 1.0}, {"member": "Sr", "r²SCAN": -1.0, "HSE06": -1.0, "DD-RSH-CAM": -1.0}, {"member": "Y", "r²SCAN": 0.0, "HSE06": 0.0, "DD-RSH-CAM": 0.0}, {"member": "Zr", "r²SCAN": 1.0, "HSE06": 1.0, "DD-RSH-CAM": 1.0}, {"member": "Nb", "r²SCAN": 0.0, "HSE06": 0.0, "DD-RSH-CAM": 0.0}, {"member": "Mo", "r²SCAN": 1.0, "HSE06": 0.0, "DD-RSH-CAM": 0.0}, {"member": "Ru", "r²SCAN": 0.0, "HSE06": 0.0, "DD-RSH-CAM": 0.0}, {"member": "Rh", "r²SCAN": -1.0, "HSE06": -1.0, "DD-RSH-CAM": -1.0}, {"member": "Pd", "r²SCAN": -1.0, "HSE06": -1.0, "DD-RSH-CAM": -1.0}, {"member": "Cd", "r²SCAN": -1.0, "HSE06": -1.0, "DD-RSH-CAM": -1.0}, {"member": "Sn", "r²SCAN": 1.0, "HSE06": 1.0, "DD-RSH-CAM": 1.0}, {"member": "Ba", "r²SCAN": -1.0, "HSE06": -1.0, "DD-RSH-CAM": -1.0}, {"member": "La", "r²SCAN": 0.0, "HSE06": 0.0, "DD-RSH-CAM": 0.0}, {"member": "Ce", "r²SCAN": 0.0, "HSE06": 0.0, "DD-RSH-CAM": 0.0}, {"member": "Gd", "note": "Its 4f electrons are held in the core.", "r²SCAN": 0.0, "HSE06": 0.0, "DD-RSH-CAM": 0.0}, {"member": "Er", "note": "Its 4f electrons are held in the core.", "r²SCAN": 0.0, "HSE06": 0.0, "DD-RSH-CAM": 0.0}, {"member": "Hf", "r²SCAN": 1.0, "HSE06": 1.0, "DD-RSH-CAM": 1.0}, {"member": "Ta", "r²SCAN": 0.0, "HSE06": 0.0, "DD-RSH-CAM": 0.0}, {"member": "W", "r²SCAN": 1.0, "HSE06": 1.0, "DD-RSH-CAM": 1.0}, {"member": "Re", "r²SCAN": 0.0, "HSE06": 0.0, "DD-RSH-CAM": 0.0}, {"member": "Ir", "r²SCAN": 0.0, "HSE06": 0.0, "DD-RSH-CAM": -1.0}, {"member": "Pt", "r²SCAN": 0.0, "HSE06": 0.0, "DD-RSH-CAM": 0.0}, {"member": "Au", "r²SCAN": -1.0, "HSE06": -1.0, "DD-RSH-CAM": -1.0}, {"member": "Pb", "r²SCAN": 1.0, "HSE06": 1.0, "DD-RSH-CAM": 1.0}, {"member": "Bi", "r²SCAN": 0.0, "HSE06": 0.0, "DD-RSH-CAM": 0.0}], "agreement": {"all methods": {"on_each_member's_sign": {"agree": 24, "disagree": 0, "too_close_to_tell": 20}, "on_each_pair's_order": {"agree": 594, "disagree": 0, "too_close_to_tell": 352}}, "HSE06 against r²SCAN": {"on_each_member's_sign": {"agree": 24, "disagree": 0, "too_close_to_tell": 20}, "on_each_pair's_order": {"agree": 608, "disagree": 0, "too_close_to_tell": 338}, "mean_difference": -0.0909, "mean_absolute_difference_as_percent_of_the_mean_size": 14.8, "mean_absolute_difference_in_changes_between_members_as_percent_of_their_mean_size": 18.6}, "DD-RSH-CAM against r²SCAN": {"on_each_member's_sign": {"agree": 23, "disagree": 0, "too_close_to_tell": 20}, "on_each_pair's_order": {"agree": 568, "disagree": 0, "too_close_to_tell": 335}, "mean_difference": -0.093, "mean_absolute_difference_as_percent_of_the_mean_size": 15.4, "mean_absolute_difference_in_changes_between_members_as_percent_of_their_mean_size": 19.1}}}, {"quantity": "the distance from the guest to its nearest atom at that charge, in Å", "methods_and_checks": ["It is VASP's, in the first supercell, after a search in PBEsol, and wasn't checked against measurement. Each functional relaxes from the last one's structure, and stops once it's predicted to gain under 8 meV more (16 in r²SCAN, after its first step), so distances may be a few hundredths of an Å off its own minimum, or still the last one's."], "members": [{"member": "Li", "note": "It has no larger supercell.", "r²SCAN": 2.46}, {"member": "Be", "r²SCAN": 2.31}, {"member": "B", "r²SCAN": 2.17}, {"member": "C", "r²SCAN": 2.11}, {"member": "Na", "r²SCAN": 2.64}, {"member": "Mg", "r²SCAN": 2.55}, {"member": "Si", "r²SCAN": 2.39}, {"member": "P", "r²SCAN": 2.45}, {"member": "K", "r²SCAN": 2.81}, {"member": "Ca", "r²SCAN": 2.76}, {"member": "Sc", "r²SCAN": 2.61}, {"member": "Ti", "r²SCAN": 2.53}, {"member": "V", "note": "It has no larger supercell.", "r²SCAN": 2.49}, {"member": "Cr", "r²SCAN": 2.47}, {"member": "Fe", "r²SCAN": 2.45}, {"member": "Ni", "r²SCAN": 2.37}, {"member": "Cu", "r²SCAN": 2.41}, {"member": "Zn", "r²SCAN": 2.46}, {"member": "Ga", "r²SCAN": 2.47}, {"member": "Ge", "note": "It has no larger supercell.", "r²SCAN": 2.46}, {"member": "Sr", "r²SCAN": 2.86}, {"member": "Y", "r²SCAN": 2.74}, {"member": "Zr", "r²SCAN": 2.61}, {"member": "Nb", "r²SCAN": 2.57}, {"member": "Mo", "r²SCAN": 2.5}, {"member": "Ru", "r²SCAN": 2.42}, {"member": "Rh", "r²SCAN": 2.46}, {"member": "Pd", "r²SCAN": 2.47}, {"member": "Cd", "r²SCAN": 2.61}, {"member": "Sn", "r²SCAN": 2.6}, {"member": "Ba", "r²SCAN": 2.97}, {"member": "La", "r²SCAN": 2.85}, {"member": "Ce", "r²SCAN": 2.82}, {"member": "Gd", "note": "Its 4f electrons are held in the core.", "r²SCAN": 2.75}, {"member": "Er", "note": "Its 4f electrons are held in the core.", "r²SCAN": 2.68}, {"member": "Hf", "r²SCAN": 2.56}, {"member": "Ta", "r²SCAN": 2.56}, {"member": "W", "r²SCAN": 2.48}, {"member": "Re", "r²SCAN": 2.43}, {"member": "Ir", "r²SCAN": 2.43}, {"member": "Pt", "r²SCAN": 2.48}, {"member": "Au", "r²SCAN": 2.54}, {"member": "Pb", "r²SCAN": 2.68}, {"member": "Bi", "r²SCAN": 2.79}]}]}